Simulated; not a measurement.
{"material": "Pca2₁ ZrO₂(100) on R-3m BaNiF₆(10-10)", "family": "junctions of semiconductors and insulators", "design": {"substrate": "BaNiF6", "film": "ZrO2 Pca2_1", "fit": 1}, "method": "One abrupt interface between two stoichiometric slabs in vacuum, at 0 K, with the film strained to the substrate. Indices are on the axes of each space group's standard setting. Each crystal was relaxed beforehand in r²SCAN+rVV10 in VASP. The learned potential PET-MAD ranked its faces and endings, and with D3 chose the arrangement, and but for magnetic metals and some other magnets set the film's thinning and inner displacements and each slab's far face, which DFT holds as they are. r²SCAN+rVV10 in our DFT code (PAW, 480 eV, dipole correction) relaxed up to 6 Å on each side of the interface, and the same atoms of each slab alone, for up to three pairs of endings. The values are those of the pair with the highest work of separation less the cost of its two cuts, which is the potential's less what the bare slabs gain in DFT. Band edges are those of the unstrained bulk crystals in HSE06, plus any spin–orbit shift from r²SCAN in VASP, lined up by the atoms' potentials in each slab's middle, and followed to the interface along any field there.", "check_against_measurements": {"summary": "The valence offsets were compared with published measurements on 103 pairs, whatever face was measured, and the conduction offsets on 40, many of them derived from measured gaps. They were 0.91 and 0.93 eV off (root mean square). Half of the valence offsets were within 0.38 eV, but 19 missed by over 1 eV, and the worst by 3.9 eV. Sorted afterwards, those with a face that is said to be made neutral by a partly filled plane, or with a warning of a field, did no better than predicting no change, and those with a gap of over 6 eV were about 1.2 eV off. The work and the dipole are unchecked. About a fifth of the library was added after this comparison: most of its magnets, ordered alloys and semimetals, every crystal of over 24 atoms, and those with Pr, Nd or a noble gas.", "properties": {"valence offset": {"bar": "missed, with a mean error in a change of 0.92 eV, against a bar of 0.35 and 1.76 for predicting no change", "least_change_taken_as_resolved": "0.95 eV"}, "conduction offset": {"bar": "missed, with a mean error in a change of 0.70 eV, against a bar of 0.35 and 1.42 for predicting no change", "least_change_taken_as_resolved": "0.95 eV"}}}, "warnings": ["Nothing tests how far the two crystals would react in time, or whether this interface could be grown. Other faces, endings or oxygen contents can give very different values."], "caution": "Some of these results are doubtful; see the notes after them.", "substrate": {"formula": "BaNiF6", "space_group": "R-3m", "lattice_lengths_A": [7.248, 7.248, 6.913], "face": "(10-10)", "cells_in_the_ending": 1, "outer_planes_before_relaxing": "F, F₂ at 0.7 Å, BaNi at 1.4 Å, F₃ at 2.1 Å (the cut goes through a plane of F₃, and leaves it partly filled, with F)", "on_the_relaxed_bare_face": "each element's outermost atom lies at a depth of 0.0 Å for F, 1.4 Å for Ni and 1.5 Å for Ba", "hse06_gap_eV": 3.98, "r2scan_rvv10_gap_without_spin_orbit_coupling_eV": 2.13, "spin_orbit_coupling_included": true, "bare_ionisation_energy_eV": 10.65, "bare_electron_affinity_eV": 6.67}, "film": {"formula": "ZrO2", "space_group": "Pca2_1", "lattice_lengths_A": [5.272, 5.064, 5.085], "face": "(100)", "cells_in_the_ending": 1, "outer_planes_before_relaxing": "O, O at 0.5 Å, Zr at 1.1 Å, Zr at 1.4 Å (the cut goes through a plane of O₂, and leaves it partly filled, with O)", "on_the_relaxed_bare_face": "each element's outermost atom lies at a depth of 0.0 Å for O and 0.8 Å for Zr", "note": "The lattice lengths are the unstrained crystal's, and the bare levels the strained film's.", "hse06_gap_eV": 5.5, "r2scan_rvv10_gap_without_spin_orbit_coupling_eV": 4.39, "spin_orbit_coupling_included": true, "bare_ionisation_energy_eV": 7.8, "bare_electron_affinity_eV": 2.3}, "fit": "2 cells of ZrO₂(100) on 1 of BaNiF₆(10-10), with [01-1] along [0001], in 50.1 Å² and 156 atoms; the film is strained by +1.0% and −3.7% in the plane and +1.2% along its normal", "values": {"valence_offset_eV": 2.54, "conduction_offset_eV": 4.06, "work_of_separation_J_per_m2": 0.65, "shortest_distance_across_A": 2.1, "interface_dipole_eV": -0.3, "alignment": "staggered (type II), with the lower conduction edge in BaNiF₆ and the higher valence edge in ZrO₂"}, "standard_errors": {}, "definitions": {"valence_offset_eV": "The film's valence edge less the substrate's.", "conduction_offset_eV": "The film's conduction edge less the substrate's.", "work_of_separation_J_per_m2": "The energy to part the interface into two relaxed slabs, with the film still strained.", "shortest_distance_across_A": "The shortest distance between an atom of the substrate and one of the film.", "interface_dipole_eV": "How far joining raises the film's levels against the substrate's, from where a common vacuum level puts them."}, "search": ["the learned potential PET-MAD, with D3's dispersion, relaxed 32 placings, and has a work of separation of 0.92 J/m² for this one", "BaNiF₆ ends, before relaxing and in one cell of its face, in F, F₂ at 0.7 Å, BaNi at 1.4 Å, F₃ at 2.1 Å (the cut goes through a plane of F₃, and leaves it partly filled, with F)", "ZrO₂ ends, before relaxing and in one cell of its face, in O, O at 0.5 Å, Zr at 1.1 Å, Zr at 1.4 Å (the cut goes through a plane of O₂, and leaves it partly filled, with O)"], "other_endings": [], "bonding": "shortest distance across 2.10 Å (Zr–F, the film's atom first); contacts within 1.17 times their covalent radii and 0.7 Å of both atoms' shortest: Zr–F 6.0 per nm² at 2.10–2.32 Å, O–Ba 4.0 per nm² at 2.79–2.95 Å", "structure": {"cell_A": [[6.913, 0.0, 0.0], [0.0, 7.248, 0.0], [0.0, 0.0, 51.84]], "symbols": "F F F Ba Ni F F F F F F Ba Ni F F F F F F Ba Ni F F F F F F Ba Ni F F F F F F Ba Ni F F F F F F Ba Ni F F F F F F Ba Ni F F F F F F Ba Ni F F F F F F Ba Ni F F F O O Zr Zr O O O O Zr Zr O O O O Zr Zr O O O O Zr Zr O O O O Zr Zr O O O O Zr Zr O O O O Zr Zr O O O O Zr Zr O O O O Zr Zr O O O O Zr Zr O O O O Zr Zr O O O O Zr Zr O O O O Zr Zr O O O O Zr Zr O O", "substrate_atoms": 72, "positions_from_the_learned_potential_A": [[4.55, 0.0, 6.61], [6.7, 1.22, 7.3], [6.72, 6.04, 7.3], [2.16, 0.0, 8.19], [5.65, 0.0, 8.0], [0.1, 3.63, 8.75], [4.6, 5.97, 8.71], [4.59, 1.27, 8.72], [2.23, 4.85, 9.37], [2.23, 2.41, 9.36], [6.69, 0.0, 9.47], [4.68, 3.63, 10.18], [1.19, 3.62, 10.14], [2.38, 7.25, 10.88], [0.16, 2.38, 10.88], [0.16, 4.86, 10.89], [4.5, 1.24, 11.58], [4.51, 6.01, 11.57], [2.29, 3.62, 11.55], [6.9, 0.0, 12.29], [3.45, 0.0, 12.3], [4.7, 3.62, 12.97], [2.4, 6.01, 13.02], [2.4, 1.24, 13.02], [6.82, 4.86, 13.68], [6.82, 2.39, 13.68], [4.52, 7.25, 13.73], [2.3, 3.62, 14.39], [5.76, 3.62, 14.39], [0.09, 7.25, 15.06], [4.7, 2.39, 15.11], [4.7, 4.86, 15.11], [2.21, 1.24, 15.77], [2.21, 6.01, 15.77], [6.82, 3.62, 15.82], [4.61, 7.25, 16.49], [1.15, 7.25, 16.49], [2.4, 3.62, 17.15], [0.09, 6.01, 17.2], [0.09, 1.24, 17.2], [4.52, 4.86, 17.86], [4.52, 2.39, 17.86], [2.21, 7.25, 17.92], [6.91, 3.62, 18.58], [3.46, 3.62, 18.58], [4.7, 7.25, 19.24], [2.4, 2.39, 19.29], [2.4, 4.86, 19.29], [6.82, 1.24, 19.96], [6.82, 6.01, 19.96], [4.52, 3.62, 20.01], [2.31, 0.01, 20.6], [5.77, 0.01, 20.67], [0.05, 3.48, 21.48], [4.71, 6.03, 21.44], [4.71, 1.24, 21.4], [2.11, 4.86, 22.05], [2.22, 2.35, 22.21], [6.85, 0.02, 22.1], [4.56, 3.65, 22.68], [1.15, 3.61, 22.88], [2.57, 7.21, 23.59], [0.17, 2.39, 23.76], [0.03, 4.82, 23.58], [4.73, 1.24, 24.17], [4.62, 5.98, 24.49], [2.27, 3.79, 24.24], [0.19, 7.12, 24.71], [3.65, 0.13, 25.01], [2.55, 6.29, 25.98], [2.69, 1.52, 25.68], [4.83, 0.32, 26.49], [0.3, 4.81, 45.23], [0.25, 1.32, 45.09], [2.06, 1.24, 44.22], [5.45, 1.22, 44.1], [1.72, 6.72, 43.39], [2.0, 2.98, 43.14], [3.7, 1.14, 42.59], [6.88, 1.33, 42.3], [0.3, 6.6, 41.66], [0.38, 3.09, 41.37], [1.94, 0.02, 40.74], [5.66, 6.8, 40.32], [0.48, 4.98, 40.02], [0.19, 1.9, 39.54], [2.13, 1.27, 38.98], [5.48, 1.12, 38.65], [1.44, 6.79, 38.14], [1.94, 2.88, 37.6], [3.67, 1.07, 37.39], [6.62, 1.36, 36.86], [0.3, 6.56, 36.34], [0.4, 3.08, 36.0], [1.92, 0.09, 35.45], [5.68, 6.79, 34.92], [0.49, 4.97, 34.74], [0.19, 1.9, 34.21], [2.13, 1.27, 33.65], [5.48, 1.12, 33.32], [1.44, 6.79, 32.8], [1.93, 2.88, 32.33], [3.63, 1.02, 32.08], [6.62, 1.39, 31.44], [0.3, 6.54, 31.03], [0.35, 3.18, 30.71], [1.92, 7.11, 29.92], [5.73, 6.82, 29.53], [0.52, 5.03, 29.54], [6.76, 2.74, 28.67], [2.38, 2.35, 27.8], [5.69, 1.2, 28.19], [0.94, 0.69, 27.53], [1.87, 4.03, 27.18], [3.76, 1.18, 45.23], [3.71, 4.94, 45.09], [5.52, 4.87, 44.22], [1.99, 4.85, 44.1], [5.18, 3.09, 43.39], [5.45, 6.61, 43.14], [0.25, 4.77, 42.59], [3.42, 4.96, 42.3], [3.76, 2.97, 41.66], [3.83, 6.72, 41.37], [5.4, 3.64, 40.74], [2.2, 3.17, 40.32], [3.94, 1.36, 40.02], [3.65, 5.52, 39.54], [5.59, 4.89, 38.98], [2.02, 4.75, 38.65], [4.9, 3.17, 38.14], [5.4, 6.5, 37.6], [0.21, 4.69, 37.39], [3.17, 4.98, 36.86], [3.75, 2.93, 36.34], [3.86, 6.7, 36.0], [5.38, 3.71, 35.45], [2.22, 3.16, 34.92], [3.95, 1.35, 34.74], [3.65, 5.52, 34.21], [5.59, 4.89, 33.65], [2.02, 4.75, 33.32], [4.9, 3.17, 32.8], [5.4, 6.52, 32.27], [0.2, 4.7, 32.14], [3.08, 5.0, 31.51], [3.71, 2.89, 31.03], [3.84, 6.66, 30.52], [5.26, 3.94, 30.3], [2.13, 2.94, 29.75], [4.08, 1.38, 29.48], [3.64, 5.61, 28.63], [5.47, 4.58, 28.31], [1.59, 5.92, 28.02], [4.47, 2.88, 27.5], [6.63, 5.59, 27.08]], "relaxed_positions_A": [[4.55, 0.0, 6.61], [6.7, 1.22, 7.3], [6.72, 6.04, 7.3], [2.16, 0.0, 8.19], [5.65, 0.0, 8.0], [0.1, 3.63, 8.75], [4.6, 5.97, 8.71], [4.59, 1.27, 8.72], [2.23, 4.85, 9.37], [2.23, 2.41, 9.36], [6.69, 0.0, 9.47], [4.68, 3.63, 10.18], [1.19, 3.62, 10.14], [2.38, 7.25, 10.88], [0.16, 2.38, 10.88], [0.16, 4.86, 10.89], [4.5, 1.24, 11.58], [4.51, 6.01, 11.57], [2.29, 3.62, 11.55], [6.9, 0.0, 12.29], [3.45, 0.0, 12.3], [4.7, 3.62, 12.97], [2.4, 6.01, 13.02], [2.4, 1.24, 13.02], [6.82, 4.86, 13.68], [6.82, 2.39, 13.68], [4.52, 7.25, 13.73], [2.3, 3.62, 14.39], [5.76, 3.62, 14.39], [0.09, 7.25, 15.06], [4.7, 2.39, 15.11], [4.7, 4.86, 15.11], [2.21, 1.24, 15.77], [2.21, 6.01, 15.77], [6.82, 3.62, 15.82], [4.61, 7.25, 16.49], [1.15, 7.25, 16.49], [2.4, 3.62, 17.15], [0.09, 6.01, 17.2], [0.09, 1.24, 17.2], [4.52, 4.86, 17.86], [4.52, 2.39, 17.86], [2.21, 7.25, 17.92], [6.91, 3.62, 18.58], [3.46, 3.62, 18.58], [4.7, 7.25, 19.24], [2.4, 2.39, 19.29], [2.4, 4.86, 19.29], [6.82, 1.24, 19.96], [6.82, 6.01, 19.96], [4.52, 3.62, 20.01], [2.32, 0.01, 20.69], [5.77, 0.01, 20.67], [0.05, 3.52, 21.42], [4.72, 6.03, 21.42], [4.72, 1.25, 21.38], [2.15, 4.86, 22.01], [2.22, 2.38, 22.14], [6.84, 0.02, 22.09], [4.58, 3.65, 22.78], [1.16, 3.62, 22.83], [2.53, 7.24, 23.55], [0.16, 2.41, 23.67], [0.06, 4.85, 23.52], [4.74, 1.26, 24.16], [4.62, 6.0, 24.4], [2.24, 3.77, 24.2], [0.18, 7.14, 24.77], [3.64, 0.13, 24.99], [2.56, 6.25, 25.93], [2.69, 1.51, 25.66], [4.85, 0.27, 26.46], [0.28, 4.81, 45.2], [0.23, 1.32, 45.07], [2.04, 1.24, 44.19], [5.42, 1.22, 44.08], [1.7, 6.71, 43.36], [1.98, 2.98, 43.11], [3.68, 1.14, 42.57], [6.85, 1.33, 42.27], [0.28, 6.59, 41.64], [0.36, 3.09, 41.35], [1.92, 0.02, 40.71], [5.64, 6.79, 40.3], [0.46, 4.98, 39.99], [0.17, 1.9, 39.52], [2.11, 1.27, 38.96], [5.46, 1.12, 38.62], [1.42, 6.79, 38.11], [1.92, 2.88, 37.57], [3.65, 1.07, 37.37], [6.6, 1.36, 36.83], [0.27, 6.56, 36.31], [0.38, 3.08, 35.98], [1.9, 0.09, 35.42], [5.66, 6.79, 34.89], [0.47, 4.97, 34.71], [0.17, 1.9, 34.18], [2.11, 1.27, 33.62], [5.46, 1.12, 33.29], [1.42, 6.79, 32.77], [1.91, 2.89, 32.29], [3.62, 1.01, 32.02], [6.6, 1.38, 31.38], [0.3, 6.55, 31.0], [0.34, 3.18, 30.69], [1.91, 7.12, 29.89], [5.73, 6.81, 29.48], [0.52, 5.03, 29.5], [6.75, 2.74, 28.63], [2.38, 2.32, 27.8], [5.69, 1.19, 28.16], [0.95, 0.68, 27.5], [1.85, 4.01, 27.16], [3.73, 1.18, 45.2], [3.69, 4.94, 45.07], [5.5, 4.86, 44.19], [1.97, 4.84, 44.08], [5.15, 3.09, 43.36], [5.43, 6.61, 43.11], [0.23, 4.76, 42.57], [3.4, 4.96, 42.27], [3.74, 2.97, 41.64], [3.81, 6.72, 41.35], [5.38, 3.64, 40.71], [2.18, 3.17, 40.3], [3.92, 1.36, 39.99], [3.63, 5.52, 39.52], [5.56, 4.89, 38.96], [2.0, 4.74, 38.62], [4.87, 3.17, 38.11], [5.37, 6.5, 37.57], [0.19, 4.69, 37.37], [3.15, 4.98, 36.83], [3.73, 2.93, 36.31], [3.84, 6.7, 35.98], [5.36, 3.71, 35.42], [2.2, 3.16, 34.89], [3.93, 1.35, 34.71], [3.63, 5.52, 34.18], [5.56, 4.89, 33.62], [2.0, 4.74, 33.29], [4.87, 3.17, 32.77], [5.38, 6.51, 32.22], [0.18, 4.69, 32.09], [3.07, 5.0, 31.45], [3.69, 2.89, 31.01], [3.84, 6.67, 30.51], [5.25, 3.94, 30.25], [2.12, 2.94, 29.71], [4.06, 1.39, 29.41], [3.65, 5.62, 28.58], [5.46, 4.58, 28.27], [1.62, 5.91, 28.02], [4.46, 2.89, 27.45], [6.65, 5.57, 27.02]], "largest_force_eV_per_A": 0.058}, "notes_on_the_results": {"warnings": ["BaNiF₆'s bare levels, and so the dipole, are those of its partly filled plane, and may be far from a real surface's. So may the line-up, where the crystals hardly bond.", "ZrO₂'s bare levels, and so the dipole, are those of its partly filled plane, and may be far from a real surface's. So may the line-up, where the crystals hardly bond.", "The joined cell has next to no gap in r²SCAN, so the offsets depend on how the states there are filled.", "The joined cell has rearranged, moving an atom of O in ZrO₂ by 1.6 Å, and another search could end elsewhere.", "Alone, the slab of ZrO₂ has rearranged, moving an atom of O by 1.4 Å. Its bare levels are that slab's, and the work is measured against it."]}, "run_times": ["structure search with the learned potential PET-MAD and D3 (156 atoms): 537 s on 16 vCPUs (AMD EPYC).", "r²SCAN+rVV10 potentials and edges of a bulk crystal in our DFT code, 2 runs (8 to 12 atoms): 6 to 8 s each on 16 vCPUs (AMD EPYC, Intel Xeon).", "HSE06 band edges of a bulk crystal in our DFT code, 2 runs (8 to 12 atoms): 8 to 9 s each on 16 vCPUs (AMD EPYC).", "r²SCAN+rVV10 relaxation of a slab in our DFT code, 3 runs (72 to 156 atoms): 35 to 237 s each on 16 vCPUs (AMD EPYC).", "r²SCAN+rVV10 single point of a slab in our DFT code, 3 runs (72 to 156 atoms): 58 to 316 s each on 16 vCPUs (AMD EPYC)."]}